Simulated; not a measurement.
{"formula": "Hf5MnSn2", "space_group": "I4/mcm", "property": "magnetocrystalline anisotropy and orbital moments", "method": {"name": "r²SCAN with spin–orbit coupling, in the projected form, by second variation, summed by tetrahedra", "program": "dft", "known_error": "On 20 ferromagnetic metals in our tests, given their measured structures and orders, it had the measured easy direction for 16 and the anisotropy constant within a factor of two for 10, but another order can reverse its sign. r²SCAN has no unique form for spins that can tilt. On 60 random magnets with small cells, in the DFT code but with smearing, older PAW data and coarser k-meshes, the spin–orbit part in its multicollinear form, which we trust less, differed from the projected form's by a median of 21%, and had the other sign for 6. In the projected form, second variation came within 10% of self-consistent runs for 56 of the 58 of those that had both."}, "notes": ["With so heavy an element, second variation can be a third off a self-consistent result.", "The anisotropy is for 0 K, and includes the dipolar energy. We haven't tested the orbital moments against measurements.", "An element's sites are numbered as they come in the structure.", "The remaining notes are on the crystal's structure and ground state.", "r²SCAN can give a metal moments that are too large, or that the real one lacks, and can choose the wrong order."], "caution": "The crystal's structure or ground state is in some doubt; see the notes after the results.", "structure": {"cell": {"a": 11.051, "c": 5.482}, "sites": [["Hf", "4b", 0, 0.5, 0.25], ["Hf", "16k", 0.0732, 0.2022, 0], ["Mn", "4a", 0, 0, 0.25], ["Sn", "8h", 0.1636, 0.6636, 0]], "relaxed_in": "r²SCAN", "starting_structure": "a guess, made by putting other elements into another crystal's structure, and relaxing or resizing it with learned potentials"}, "values": {"anisotropy_constant_MJ_per_m3": -1.71, "anisotropy_energy_meV_per_magnetic_atom": -1.8, "easy_plane_at_right_angles_to": "c", "direction_is_clear_of_the_k_point_error": true, "orbital_moments_μB": {"spins along c": {"Hf1": 0.002, "Hf2": -0.036, "Mn": -0.03}, "spins along a": {"Hf1": 0.003, "Hf2": -0.047, "Mn": -0.031}}}, "ground_state": {"method": "r²SCAN", "program": "dft", "energy_above_hull_meV_per_atom": 0, "magnetic_order": "ferrimagnetic", "kind_of_order_is_decided_in_this_method": false}, "notes_on_the_results": {"notes": ["Spin–orbit coupling is added to the collinear state by second variation. In r²SCAN the spin moments within atomic spheres are Hf2 −0.24, Mn 2.46 μB.", "The spins lie in the plane at right angles to c. Along c they cost 1.78 meV per magnetic atom more, so K = −1.71 MJ/m³, to within about 0.03 from the k-points and how they are summed.", "In meV per magnetic atom, the energy along a less that along c is made of −1.87 from spin–orbit coupling in second variation with smearing, +0.03 from removing the smearing and +0.05 from the dipolar fields between the atoms (without a sample's shape). Half the change in each element's spin–orbit energy is Hf −1.87, Mn −0.02, Sn −0.10. That splits what two elements cause together equally between them, and would add up to the first part if second order were exact.", "Orbital moments are means over a site's atoms, projected on orthogonalised (Löwdin) atomic orbitals, in second variation, and positive where parallel to the atom's spin.", "The dipolar part is summed over the spin density of the run without spin–orbit coupling. It leaves out each atom's field on itself, taking an atom to be all the points that lie nearest to it.", "In its projected form, r²SCAN sees the spin density only along the direction that is being tested, so a tilt of the spins away from that direction has no exchange field.", "The finest k-mesh has 1,536 points. The directions' energies are summed on it by tetrahedra, which have no smearing but converge more slowly with the k-mesh. The density, the spin and orbital moments and the elements' shares have a Gaussian smearing of 0.1 eV. The PAW data and the cutoff, of 528 eV, are the defaults of the DFT code.", "The remaining notes are on the crystal's structure and ground state.", "The magnetic order is undecided, since the lowest states are too close to rank with confidence."]}, "run_times": {"this_property": ["r²SCAN single point (16 atoms, 192 k-points, spin-polarised): 52 s on 8 vCPUs (Intel Xeon).", "NumPy and SciPy, dipolar sum over the spin density: 8 s on 8 vCPUs (Intel Xeon).", "r²SCAN single point with force-theorem magnetic anisotropy, continued from the converged state (16 atoms, 192 k-points, 1,536-point k-mesh for the non-self-consistent bands, spin-polarised): 7.5 min on 8 vCPUs (Intel Xeon).", "Together these used 68 vCPU-minutes."]}}